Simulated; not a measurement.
{"property": "segregation of a dopant, solute or vacancy to a planar fault", "host": "InP", "host_structure": "zinc-blende", "fault": "antiphase boundary on (1 1 0)", "guest": "Ge on a site of In, at a charge of +1", "series": ["Guests on sites of In at the antiphase boundary on (1 1 0) in zinc-blende InP"], "definition": "A segregation energy is that of the cell with the guest at a site, less that with it at the reference, 7.3 Å from the fault's middle. A negative one means that the fault binds the guest. The two elements change places across the boundary, so that as built like atoms bond, as many of each. As the clean fault relaxed, its two sides moved 0.7 Å sideways from the ideal structure's. The cell has a uniform background of opposite charge, and no free carriers. The record is for this charge alone, which needn't be the stable one.", "method": "r²SCAN, with plane waves and PAW, in a fixed periodic cell of 192 sites, in which the faults lie 17 Å apart and the guest 11.8 Å from its images. The learned potential PET-MAD, which knows no charge, relaxed 16 starts, with the guest or its neighbours pushed off each site. r²SCAN relaxed every atom, from each ideal site, shaken and without symmetry. The plane waves faded out smoothly about a cutoff of 360 eV, with Gaussian smearing of 0.01 eV, and energies are taken to zero width. The k-mesh was 2×2×1, shifted off Γ. The DFT code's search for lower electronic states ran on each final structure, and included magnetic ones. HSE06 and PBEsol repeated the main sites as single points on r²SCAN's structures, at 300 and 300 eV. The structures were scaled by 0.995 for PBEsol, which brings the pure host to that functional's own volume. There is no spin–orbit coupling, and no vibration or temperature. Neighbours are listed out to 3.12 Å, or to 1.22 times the nearest one's distance if that is more.", "known_errors": "No segregation energy has been checked against a measurement. Wider or longer cells moved ten guests' energies by 0.003 eV (3%) on average, and at most by 0.019. A search with about three times the starts, and harder shakes, changed one of 32 cases drawn at random by over 0.01 eV: an interstitial H, by 0.08. None of those guests had a lone pair.", "doubts": ["Some of these results are doubtful; see the notes after them."], "segregation_energy_on_the_site_nearest_the_fault's_middle_eV": {"r2SCAN": -0.432, "HSE06": -0.436, "PBEsol": -0.344}, "agreement": "The methods agree on the sign. They span 0.092, or 23% of their mean size.", "sites": [{"height_ang": -1.02, "segregation_energy_eV": {"r2SCAN": -0.432, "HSE06": -0.436, "PBEsol": -0.344}, "r2SCAN": {"without_the_guest": {"neighbours_ang": "1 P at 2.552, 2 P at 2.594, 1 In at 2.752", "bader_charge_e": 0.67}, "neighbours_ang": "1 P at 2.374, 2 P at 2.435, 1 In at 2.719", "move_off_the_site_ang": 0.02, "bader_charge_e": 0.43, "gap_on_a_mesh_that_misses_the_band_edges_eV": 1.1}}, {"height_ang": -3.08, "segregation_energy_eV": {"r2SCAN": 0.103, "HSE06": 0.116, "PBEsol": 0.095}, "r2SCAN": {"without_the_guest": {"neighbours_ang": "2 P at 2.554, 1 P at 2.573, 1 P at 2.616", "bader_charge_e": 0.97}, "neighbours_ang": "2 P at 2.386, 1 P at 2.394, 1 P at 2.471", "move_off_the_site_ang": 0.01, "bader_charge_e": 0.75, "gap_on_a_mesh_that_misses_the_band_edges_eV": 0.97}}, {"height_ang": -5.27, "segregation_energy_eV": {"r2SCAN": -0.103}, "r2SCAN": {"without_the_guest": {"neighbours_ang": "1 P at 2.545, 1 P at 2.551, 2 P at 2.558", "bader_charge_e": 0.97}, "neighbours_ang": "1 P at 2.366, 1 P at 2.379, 2 P at 2.393", "move_off_the_site_ang": 0.02, "bader_charge_e": 0.77, "gap_on_a_mesh_that_misses_the_band_edges_eV": 1.18}}, {"height_ang": -7.27, "role": "the reference", "stands_at_eV": 0.0, "r2SCAN": {"without_the_guest": {"neighbours_ang": "3 P at 2.559, 1 P at 2.564", "bader_charge_e": 0.97}, "neighbours_ang": "1 P at 2.381, 3 P at 2.390", "move_off_the_site_ang": 0.02, "bader_charge_e": 0.78, "gap_on_a_mesh_that_misses_the_band_edges_eV": 1.16}}], "clean_fault_r2SCAN": {"energy_mJ_per_m2": 469, "expansion_along_the_normal_ang": 0.007, "volume_for_each_site_ang3": 25.77}, "perfect_crystal_r2SCAN": {"space_group": "F-43m (216)", "unstrained_cell_to_which_the_indices_refer": {"a_ang": 5.907, "b_ang": 5.907, "c_ang": 5.907, "alpha": 90.0, "beta": 90.0, "gamma": 90.0}, "bulk_modulus_at_fixed_shape_and_sites_GPa": 68, "unstrained_gap_eV": 1.03}, "structures_r2SCAN": {"about": "The atoms are those nearest the guest, in Å from it, with z along the fault's normal.", "cell_ang": [[0.0, 11.814, 0.0], [-12.53, 0.0, 0.0], [0.0, 0.0, 33.429]], "at_a_height_of_-1.02_ang": ["Ge 0.000 0.000 0.000", "P 0.000 -1.227 -2.032", "P 1.975 1.425 -0.009", "P -1.974 1.425 -0.008", "In 0.000 -1.829 2.012", "P 2.047 2.444 1.966", "P -2.047 2.444 1.967", "In 2.098 -2.774 -2.053", "In -2.098 -2.774 -2.054", "In 4.178 -0.049 -0.023", "In -4.178 -0.049 -0.023", "P 0.000 -0.517 4.174", "In 0.000 0.159 -4.234", "In 2.056 3.074 -2.104", "In -2.056 3.074 -2.104", "P 2.079 -3.367 1.966", "P -2.078 -3.367 1.966", "In 0.000 4.041 2.010", "In 2.105 0.929 4.099", "In -2.104 0.929 4.100"], "at_the_reference": ["Ge 0.000 0.000 0.000", "P 0.000 -1.378 -1.942", "P 0.000 -1.370 1.957", "P -1.957 1.372 -0.054", "P 1.956 1.372 -0.054", "In -2.093 -2.921 1.981", "In 2.093 -2.921 1.981", "In -2.051 2.924 2.031", "In 2.051 2.925 2.032", "In 0.000 0.033 -4.127", "In 4.169 -0.032 0.025", "In -4.170 -0.032 0.025", "In -2.052 2.924 -2.154", "In 2.052 2.924 -2.154", "In -2.097 -2.927 -2.108", "In 2.097 -2.926 -2.108", "In 0.000 0.037 4.189"]}, "notes_on_the_results": {"doubts": ["The two farthest sites differ by 0.103 eV, or 24% of the largest energy near the fault, so the reference is that uncertain."]}, "run_times": ["r²SCAN relaxation of the perfect crystal, in the DFT code (2 atoms): 7 s on 8 vCPUs (AMD EPYC).", "a search of a boundary's structures on the learned potential PET-MAD (32 atoms): 33 s on 16 vCPUs (Intel Xeon).", "r²SCAN relaxation of a fault, with single points of it and of the perfect crystal, in the DFT code (32 atoms): 157 s on 16 vCPUs (AMD EPYC).", "a search of a guest's sites and forms on the learned potential PET-MAD (192 atoms): 81 s on 16 vCPUs (AMD EPYC).", "r²SCAN runs of the wide cell without a guest, in the DFT code, 2 runs (192 atoms): 25 to 101 s each on 16 vCPUs (AMD EPYC, Intel Xeon).", "r²SCAN relaxation and single point of a guest at one site, in the DFT code, 4 runs (192 atoms): 285 to 517 s each on 16 vCPUs (AMD EPYC, Intel Xeon).", "HSE06 single points on r²SCAN's structures, in the DFT code (192 atoms): 2,465 s on 32 vCPUs (AMD EPYC 9755).", "PBEsol search for the perfect crystal's volume, in the DFT code (2 atoms): 4 s on 8 vCPUs (AMD EPYC).", "PBEsol single points on r²SCAN's structures, in the DFT code, 3 runs (192 atoms): 158 to 327 s each on 16 vCPUs (AMD EPYC, Intel Xeon)."]}